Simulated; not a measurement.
{"formula": "CsHS6", "space_group": "P-1", "property": "orbital make-up of the electronic states", "method": {"name": "r²SCAN+rVV10, with Löwdin's projections of the states", "program": "our DFT code", "known_error": "In our tests on 61 crystals, our DFT code and VASP agreed within 0.05 eV on a centre and 1 point on a share nine times in ten, but another choice of orbitals often changes a share by 10 to 60% of itself, and typically moves a centre by 0.1 eV, or by 0.3 for an early metal's d and 0.7 for a metal's p."}, "notes": ["Our DFT code projects the states on free atoms' orbitals, made orthogonal by Löwdin's method, and our own script averages over energy, so counts and shares are approximate.", "A shell's centre is the mean energy of the middle 80% of its filled states, over all its element's atoms, and its marks are the means around their 10% and 90% points. Its count includes its share of the bonds, so a formally empty shell has one too.", "Energies are from the valence-band top, and states are counted down to −12 eV, or −17 for Cs 5p and S 3p. A shell may have gaps between its marks, so its centre is a mean and needn't be a level. Weight in a distant band can pull a mark far out, and the centre too.", "The shares of the highest filled and the lowest empty state are means over any states that are degenerate with them. Those within 0.3 eV can differ, since a flatter band nearby can outweigh that state.", "The rest of the states lies in shells that aren't named, such as most elements' outer s, or in no orbital, as between the atoms. Most metals' empty p shells aren't projected on, so their neighbours' counts and shares take in part of that weight.", "The empty d shell of Cs isn't projected on, so the other atoms' shares take in part of that weight.", "These states are calculated without spin–orbit coupling, which would split Cs 5p.", "The remaining notes are on the crystal's structure and ground state.", "The gap in r²SCAN+rVV10 is typically 20 to 30% too narrow, by our tests."], "values": {"filled_shells": {"Cs 5p": {"electrons_per_atom": 6.0, "centre_eV": -8.05, "lower_mark_eV": -8.2, "upper_mark_eV": -7.6}, "H 1s": {"electrons_per_atom": 0.7, "centre_eV": -6.65, "lower_mark_eV": -11.5, "upper_mark_eV": -2.6}, "S 3p": {"electrons_per_atom": 4.2, "centre_eV": -3.56, "lower_mark_eV": -8.5, "upper_mark_eV": -0.8}}, "shares_within_0.3_eV_of_the_valence_band_top_percent": {"S 3p": 95, "H 1s": 1, "the rest": 4}, "shares_within_0.3_eV_of_the_conduction_band_bottom_percent": {"S 3p": 76, "the rest": 24}, "shares_of_the_highest_filled_state_percent": {"S 3p": 95, "H 1s": 1, "the rest": 5}, "shares_of_the_lowest_empty_state_percent": {"S 3p": 76, "the rest": 24}}, "structure": {"cell": {"a": 7.037, "b": 10.805, "c": 10.786, "alpha": 75.54, "beta": 87.93, "gamma": 79.79}, "sites": [["Cs", "2i", 0.1792, 0.2986, 0.4056], ["Cs", "2i", 0.3216, 0.6703, 0.0672], ["H", "2i", 0.1661, 0.3953, 0.8677], ["H", "2i", 0.3369, 0.6016, 0.5705], ["S", "2i", 0.0942, 0.2123, 0.7559], ["S", "2i", 0.1475, 0.3728, 0.0577], ["S", "2i", 0.1852, 0.0615, 0.0586], ["S", "2i", 0.1956, 0.3863, 0.7372], ["S", "2i", 0.2114, 0.9314, 0.4225], ["S", "2i", 0.2069, 0.7936, 0.7336], ["S", "2i", 0.2826, 0.6185, 0.4379], ["S", "2i", 0.2841, 0.0684, 0.8724], ["S", "2i", 0.3109, 0.1925, 0.1214], ["S", "2i", 0.3237, 0.9306, 0.6], ["S", "2i", 0.3911, 0.7857, 0.3631], ["S", "2i", 0.3776, 0.6176, 0.7429]], "relaxed_in": "r²SCAN+rVV10", "starting_structure": "a guess, made by putting other elements into another crystal's structure, and relaxing or resizing it with learned potentials"}, "ground_state": {"method": "r²SCAN+rVV10", "program": "our DFT code", "energy_above_hull_meV_per_atom": 0, "magnetic_order": "none"}, "notes_on_the_results": {"notes": ["The highest energy at which Cs 5p holds most of the states is −7.84 eV, and the next band begins 0.75 eV above that."]}, "run_times": {"this_property": ["Our DFT code, r²SCAN+rVV10 single point with density of states (32 atoms, 36 k-points, 288-point k-mesh for the density of states): 2.2 min on 16 vCPUs (Intel Xeon)."]}}